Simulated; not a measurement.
{"series": "Pairs of Mo on a site of In with a defect on a site of O in bixbyite In2O3, at the charge +1", "what_changes": "the partner", "about": "These values are gathered from the members' own records, and the series may have further members that aren't given here. A pair of members is compared in the methods that have both. The methods disagree on it if two put it in opposite orders, each by more than any stated margin, and it's otherwise too close to tell if one is within that margin. Signs are counted likewise. A percentage is null where the mean size is within the margin. Agreement between methods doesn't show that they're right.", "quantities": [{"quantity": "the relaxation volume with the Fermi level tied to the conduction band's edge, in Å³", "methods_and_checks": ["Plane-wave PAW DFT, from supercells' stresses, with each method on its own lattice. Against measurements, and as a share of their mean size, HSE06 missed the volumes of 12 dopants in Si, Ge, GaAs and diamond by 20% on average, the pressure shifts of 16 levels in Si, Ge, GaAs and InP by 19%, and the traceless dipoles of 6 defects in Si and diamond by 26%, with every clear sign right. Most of those levels' shifts are largely the band's own. No other host was checked, and so no oxide or nitride."], "members": [{"member": "C on a site of O", "HSE06": 4.1, "DD-r²SCAN": 4.2, "r²SCAN": 3.9}, {"member": "N on a site of O", "HSE06": 2.1, "DD-r²SCAN": 2.4, "r²SCAN": 2.0}], "agreement": {"margin": 0.7, "all methods": {"on_each_member's_sign": {"agree": 2, "disagree": 0}, "on_each_pair's_order": {"agree": 1, "disagree": 0}}, "DD-r²SCAN against HSE06": {"on_each_member's_sign": {"agree": 2, "disagree": 0}, "on_each_pair's_order": {"agree": 1, "disagree": 0}, "mean_difference": 0.2, "mean_absolute_difference_as_percent_of_the_mean_size": 6.5, "mean_absolute_difference_in_changes_between_members_as_percent_of_their_mean_size": 10.0}, "r²SCAN against HSE06": {"on_each_member's_sign": {"agree": 2, "disagree": 0}, "on_each_pair's_order": {"agree": 1, "disagree": 0}, "mean_difference": -0.15, "mean_absolute_difference_as_percent_of_the_mean_size": 4.8, "mean_absolute_difference_in_changes_between_members_as_percent_of_their_mean_size": 5.0}}}]}